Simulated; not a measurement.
{"formula": "Ba13Sn8Si6P22", "space_group": "I-42m", "property": "effective masses", "method": {"name": "r²SCAN+rVV10 without spin–orbit coupling or phonons, as the bare bands' conductivity masses, averaged over each edge's carriers at 300 K", "program": "The DFT code and BoltzTraP2 26.3.1", "known_error": "In our tests against HSE06 with spin–orbit coupling, r²SCAN's mean masses were 8% off for the electrons of 12 semiconductors and 13% off for the holes of nine, which were mostly too light."}, "notes": ["A carrier's mass is the harmonic mean over directions.", "The distance to the next band is the least at one k-point, among the states within 0.1 eV of the edge.", "Coordinates of k are in the reciprocal axes of the conventional cell."], "caution": "The crystal's structure or ground state is in some doubt; see the notes after the results.", "values": {"electron_mass_mₑ": 0.85, "electron_masses_by_direction_mₑ": {"in the ab plane": 0.97, "along c": 0.69}, "electron_density_of_states_mass_mₑ": 0.81, "effective_density_of_conduction_states_at_300_K_per_cm3": 1.8e+19, "conduction_bottom_at": "zone-boundary point k = (1, 0, 0)", "distance_to_the_next_conduction_band_eV": 0.23, "hole_mass_mₑ": 2.4, "hole_masses_by_direction_mₑ": {"in the ab plane": 1.8, "along c": 9.0}, "hole_density_of_states_mass_mₑ": 3.6, "effective_density_of_valence_states_at_300_K_per_cm3": 1.7e+20, "valence_top_at": "zone-boundary point k = (0.5, 0.5, 0)", "distance_to_the_next_valence_band_eV": 0.0}, "structure": {"cell": {"a": 14.086, "c": 13.406}, "sites": [["Ba", "2a", 0, 0, 0], ["Ba", "8i", 0.1696, 0.1696, 0.3263], ["Ba", "16j", 0.1252, 0.3648, 0.5811], ["Sn", "16j", 0.0508, 0.2286, 0.83], ["Si", "4d", 0, 0.5, 0.25], ["Si", "8i", 0.084, 0.084, 0.597], ["P", "4e", 0, 0, 0.2928], ["P", "8g", 0.1837, 0, 0.5], ["P", "8i", 0.1712, 0.1712, 0.9657], ["P", "8i", 0.1765, 0.1765, 0.6948], ["P", "16j", 0.0919, 0.4019, 0.3425]], "relaxed_in": "r²SCAN+rVV10", "starting_structure": "a guess, made by putting other elements into another crystal's structure, and relaxing or resizing it with learned potentials"}, "ground_state": {"method": "r²SCAN+rVV10", "program": "dft", "energy_above_hull_meV_per_atom": 0, "magnetic_order": "none"}, "notes_on_the_results": {"notes": ["The remaining notes are on the crystal's structure and ground state.", "At its size, the gap in r²SCAN+rVV10 is typically 20 to 40% too narrow, by our tests, and can be under half the real one."]}, "run_times": {"this_property": ["r²SCAN+rVV10 single point with band energies, 5 runs (49 atoms, 2×2×2 k-mesh): from 22 s (bands at 9 k-points) to 5.6 min (bands at 320 k-points) on 16 vCPUs (AMD EPYC), summing to 18 min.", "BoltzTraP2, band interpolation and Boltzmann transport (49 atoms, 9 bands, 191 irreducible k-points): 4 s on 4 vCPUs (AMD EPYC).", "Together these used 4.7 vCPU-hours."]}}